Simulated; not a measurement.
{"material": "Pm-3m LaAlO₃(110) on I4₁/amd HfSiO₄(101)", "family": "junctions of semiconductors and insulators", "design": {"substrate": "HfSiO4", "film": "LaAlO3 Pm-3m", "fit": 1}, "method": "One abrupt interface between two stoichiometric slabs in vacuum, at 0 K, with the film strained to the substrate. Indices are on the axes of each space group's standard setting. Each crystal was relaxed beforehand in r²SCAN+rVV10 in VASP. The learned potential PET-MAD ranked its faces and endings, and with D3 chose the arrangement, and but for magnetic metals and some other magnets set the film's thinning and inner displacements and each slab's far face, which DFT holds as they are. r²SCAN+rVV10 in our DFT code (PAW, 480 eV, dipole correction) relaxed up to 6 Å on each side of the interface, and the same atoms of each slab alone, for up to three pairs of endings. The values are those of the pair with the highest work of separation less the cost of its two cuts, which is the potential's less what the bare slabs gain in DFT. Band edges are those of the unstrained bulk crystals in HSE06, plus any spin–orbit shift from r²SCAN in VASP, lined up by the atoms' potentials in each slab's middle, and followed to the interface along any field there.", "check_against_measurements": {"summary": "The valence offsets were compared with published measurements on 103 pairs, whatever face was measured, and the conduction offsets on 40, many of them derived from measured gaps. They were 0.91 and 0.93 eV off (root mean square). Half of the valence offsets were within 0.38 eV, but 19 missed by over 1 eV, and the worst by 3.9 eV. Sorted afterwards, those with a face that is said to be made neutral by a partly filled plane, or with a warning of a field, did no better than predicting no change, and those with a gap of over 6 eV were about 1.2 eV off. The work and the dipole are unchecked. About a fifth of the library was added after this comparison: most of its magnets, ordered alloys and semimetals, every crystal of over 24 atoms, and those with Pr, Nd or a noble gas.", "properties": {"valence offset": {"bar": "missed, with a mean error in a change of 0.92 eV, against a bar of 0.35 and 1.76 for predicting no change", "least_change_taken_as_resolved": "0.95 eV"}, "conduction offset": {"bar": "missed, with a mean error in a change of 0.70 eV, against a bar of 0.35 and 1.42 for predicting no change", "least_change_taken_as_resolved": "0.95 eV"}}}, "warnings": ["Nothing tests how far the two crystals would react in time, or whether this interface could be grown. Other faces, endings or oxygen contents can give very different values."], "caution": "Some of these results are doubtful; see the notes after them.", "substrate": {"formula": "HfSiO4", "space_group": "I4_1/amd", "lattice_lengths_A": [6.557, 6.557, 5.963], "face": "(101)", "cells_in_the_ending": 1, "outer_planes_before_relaxing": "Hf, O₃ at 0.4 Å, SiO at 1.1 Å, SiO at 2.2 Å", "on_the_relaxed_bare_face": "each element's outermost atom lies at a depth of 0.0 Å for O, 0.2 Å for Hf and 0.8 Å for Si", "hse06_gap_eV": 7.29, "r2scan_rvv10_gap_without_spin_orbit_coupling_eV": 6.06, "spin_orbit_coupling_included": true, "bare_ionisation_energy_eV": 7.26, "bare_electron_affinity_eV": -0.03}, "film": {"formula": "LaAlO3", "space_group": "Pm-3m", "lattice_lengths_A": [3.775, 3.775, 3.775], "face": "(110)", "cells_in_the_ending": 1, "outer_planes_before_relaxing": "O, LaAlO at 1.3 Å, O₂ at 2.7 Å (the cut goes through a plane of O₂, and leaves it partly filled, with O)", "on_the_relaxed_bare_face": "each element's outermost atom lies at a depth of 0.0 Å for O, 1.0 Å for La and 1.1 Å for Al", "note": "The lattice lengths are the unstrained crystal's, and the bare levels the strained film's.", "hse06_gap_eV": 4.87, "r2scan_rvv10_gap_without_spin_orbit_coupling_eV": 4.0, "spin_orbit_coupling_included": true, "bare_ionisation_energy_eV": 7.58, "bare_electron_affinity_eV": 2.71}, "fit": "3 cells of LaAlO₃(110) on 2 of HfSiO₄(101), with [1-11] along [010], in 58.1 Å² and 225 atoms; the film is strained by +0.3% and −4.2% in the plane and +1.3% along its normal", "values": {"valence_offset_eV": 0.59, "conduction_offset_eV": -1.83, "work_of_separation_J_per_m2": 1.85, "shortest_distance_across_A": 2.04, "interface_dipole_eV": 0.91, "alignment": "straddling (type I), with the lower conduction edge in LaAlO₃ and the higher valence edge in LaAlO₃"}, "standard_errors": {}, "definitions": {"valence_offset_eV": "The film's valence edge less the substrate's.", "conduction_offset_eV": "The film's conduction edge less the substrate's.", "work_of_separation_J_per_m2": "The energy to part the interface into two relaxed slabs, with the film still strained.", "shortest_distance_across_A": "The shortest distance between an atom of the substrate and one of the film.", "interface_dipole_eV": "How far joining raises the film's levels against the substrate's, from where a common vacuum level puts them."}, "search": ["the learned potential PET-MAD, with D3's dispersion, relaxed 32 placings, and has a work of separation of 1.96 J/m² for this one", "HfSiO₄ ends, before relaxing and in one cell of its face, in Hf, O₃ at 0.4 Å, SiO at 1.1 Å, SiO at 2.2 Å", "LaAlO₃ ends, before relaxing and in one cell of its face, in O, LaAlO at 1.3 Å, O₂ at 2.7 Å (the cut goes through a plane of O₂, and leaves it partly filled, with O)"], "other_endings": [], "bonding": "shortest distance across 2.04 Å (O–Hf, the film's atom first); contacts within 1.17 times their covalent radii and 0.7 Å of both atoms' shortest: O–Hf 3.4 per nm² at 2.04–2.08 Å, La–O 6.9 per nm² at 2.35–2.92 Å", "structure": {"cell_A": [[-3.9, 5.271, 0.0], [-7.125, -5.271, 0.0], [0.0, 0.0, 56.0]], "symbols": "Hf O O O O Si Si O O O O Hf Hf O O O O Si Si O O O O Hf Hf O O O O Si Si O O O O Hf Hf O O O O Si Si O O O O Hf Hf O O O O Si Si O O O O Hf Hf O O O O Si Si O O O O Hf Hf O O O O Si Si O O O O Hf Hf O O O O Si Si O O O O Hf Hf O O O O Si Si O O O O Hf Hf O O O O Si Si O O O O Hf O La Al O O O La Al O O O La Al O O O La Al O O O La Al O O O La Al O O O La Al O O O La Al O O O La Al O O O La Al O O O La Al O O O La Al O O O La Al O O O La Al O O O La Al O O O La Al O O O La Al O O O La Al O O O La Al O O O La Al O O O La Al O O", "substrate_atoms": 120, "positions_from_the_learned_potential_A": [[-8.14, -1.94, 7.72], [-9.51, -0.5, 7.55], [-7.16, -3.67, 7.55], [-2.64, 2.13, 8.01], [-6.58, -0.79, 8.37], [-5.23, 0.2, 8.29], [-2.56, 2.19, 9.59], [-8.35, -2.1, 9.73], [-5.11, 0.3, 9.97], [-3.82, 2.77, 10.4], [-2.38, 0.81, 10.4], [-6.82, -0.97, 10.69], [-4.12, 1.03, 11.76], [-7.16, -2.73, 12.11], [-8.61, -0.78, 12.11], [-5.86, -0.26, 12.37], [-2.65, 2.11, 12.86], [-8.47, -2.19, 12.88], [-5.72, -0.15, 13.98], [-4.41, 0.81, 14.0], [-8.34, -2.09, 14.49], [-1.51, 0.39, 14.78], [-3.97, 3.71, 14.78], [-2.96, 1.89, 15.09], [-7.33, -1.35, 16.19], [-3.27, 0.15, 16.5], [-4.71, 2.1, 16.5], [-1.96, 2.63, 16.78], [-5.88, -0.27, 17.27], [-4.58, 0.69, 17.29], [-8.94, -2.54, 18.4], [-7.64, -1.57, 18.42], [-4.44, 0.8, 18.91], [-3.12, 3.28, 19.19], [-1.68, 1.33, 19.19], [-6.19, -0.5, 19.5], [-3.43, 1.54, 20.6], [-6.5, -2.24, 20.91], [-7.94, -0.29, 20.91], [-5.18, 0.24, 21.19], [-1.98, 2.61, 21.68], [-7.8, -1.69, 21.7], [-5.04, 0.35, 22.81], [-3.74, 1.31, 22.83], [-7.68, -1.6, 23.33], [-0.84, 0.89, 23.59], [-3.29, 4.22, 23.6], [-2.28, 2.39, 23.93], [-6.68, -0.88, 25.01], [-2.59, 0.66, 25.31], [-4.04, 2.63, 25.33], [-8.38, -2.22, 25.73], [-5.19, 0.23, 25.95], [-3.89, 1.22, 26.1], [-8.25, -2.09, 27.38], [-6.95, -1.06, 27.31], [-3.81, 1.25, 27.7], [-9.55, -1.44, 28.06], [-7.89, -3.4, 28.27], [-5.37, 0.02, 28.08], [-6.52, 3.33, 7.72], [-3.99, -0.5, 7.55], [-5.54, 1.6, 7.55], [-8.15, 2.13, 8.01], [-1.06, -0.79, 8.37], [-10.75, 0.2, 8.29], [-4.17, -3.08, 9.59], [-2.84, -2.1, 9.73], [-6.72, -4.97, 9.97], [-5.44, -2.5, 10.4], [-7.89, 0.81, 10.4], [-1.31, -0.97, 10.69], [-5.74, -4.24, 11.76], [-5.55, 2.54, 12.11], [-3.1, -0.78, 12.11], [-0.35, -0.26, 12.37], [-8.17, 2.11, 12.86], [-2.96, -2.19, 12.88], [-4.11, 5.12, 13.98], [-6.03, -4.46, 14.0], [-2.82, -2.09, 14.49], [-7.02, 0.39, 14.78], [-5.58, -1.56, 14.78], [-4.58, -3.38, 15.09], [-1.82, -1.35, 16.19], [-8.78, 0.15, 16.5], [-6.33, -3.17, 16.5], [-3.57, -2.64, 16.78], [-4.27, 5.0, 17.27], [-6.19, -4.58, 17.29], [-3.43, -2.54, 18.4], [-2.13, -1.57, 18.42], [-6.05, -4.47, 18.91], [-4.74, -1.99, 19.19], [-7.19, 1.33, 19.19], [-0.68, -0.5, 19.5], [-5.04, -3.73, 20.6], [-4.88, 3.03, 20.91], [-2.43, -0.29, 20.91], [-6.8, -5.03, 21.19], [-7.49, 2.61, 21.68], [-2.29, -1.69, 21.7], [-6.66, -4.92, 22.81], [-5.35, -3.96, 22.83], [-2.15, -1.59, 23.32], [-6.36, 0.89, 23.58], [-4.92, -1.07, 23.57], [-7.79, 2.39, 23.9], [-1.17, -0.84, 24.99], [-8.1, 0.63, 25.29], [-5.62, -2.66, 25.32], [-2.91, -2.11, 25.66], [-6.82, -5.0, 26.03], [-9.38, 1.2, 26.09], [-2.76, -2.03, 27.28], [-1.48, -1.03, 27.33], [-9.21, 1.25, 27.68], [-4.06, -1.53, 28.13], [-6.42, 1.84, 28.03], [-10.93, -0.0, 28.14], [-2.75, 0.59, 48.45], [-8.07, -3.73, 47.45], [-2.71, -0.9, 47.37], [-4.77, 4.03, 47.6], [-6.54, 2.88, 46.14], [-2.77, 0.18, 45.92], [-4.77, 4.19, 44.67], [-2.82, 1.58, 44.71], [-8.11, -3.68, 44.7], [-2.76, 0.29, 43.3], [-6.56, 2.92, 43.37], [-4.66, 1.57, 42.0], [-2.71, -1.06, 42.0], [-4.77, 4.21, 42.0], [-6.55, 2.89, 40.65], [-2.76, 0.26, 40.65], [-4.77, 4.21, 39.29], [-6.5, 1.57, 39.29], [-4.66, 1.57, 39.29], [-2.76, 0.26, 37.94], [-6.55, 2.89, 37.94], [-4.66, 1.57, 36.59], [-2.71, -1.06, 36.59], [-4.77, 4.21, 36.59], [-6.55, 2.91, 35.24], [-2.77, 0.29, 35.31], [-4.78, 4.22, 33.98], [-6.5, 1.58, 33.85], [-4.63, 1.61, 33.91], [-2.77, 0.16, 32.71], [-6.43, 2.89, 32.48], [-4.6, 1.58, 31.29], [-2.71, -0.96, 31.28], [-4.75, 3.99, 30.83], [-2.8, 0.53, 30.24], [-6.42, 0.59, 48.45], [-4.62, 1.54, 47.45], [-6.39, -0.9, 47.37], [-4.54, -1.24, 47.6], [-6.31, -2.39, 46.14], [-6.44, 0.18, 45.92], [-4.55, -1.08, 44.67], [-6.49, 1.58, 44.71], [-4.66, 1.59, 44.7], [-6.44, 0.29, 43.3], [-6.33, -2.35, 43.37], [-8.33, 1.57, 42.0], [-6.38, -1.06, 42.0], [-4.55, -1.06, 42.0], [-6.33, -2.38, 40.65], [-6.44, 0.26, 40.65], [-4.55, -1.06, 39.29], [-6.27, -3.7, 39.29], [-8.33, 1.57, 39.29], [-6.44, 0.26, 37.94], [-6.33, -2.38, 37.94], [-8.33, 1.57, 36.59], [-6.38, -1.06, 36.59], [-4.55, -1.06, 36.59], [-6.33, -2.36, 35.23], [-6.43, 0.28, 35.26], [-4.55, -1.14, 33.92], [-6.27, -3.69, 33.85], [-8.33, 1.57, 33.94], [-6.32, 0.2, 32.62], [-6.44, -2.37, 32.52], [-8.16, 1.67, 29.72], [-6.36, -0.99, 31.31], [-4.51, -1.45, 31.04], [-6.19, 0.21, 29.94], [-10.1, 0.59, 48.45], [-8.29, 1.54, 47.45], [-10.06, -0.9, 47.37], [-8.22, -1.24, 47.6], [-2.86, 2.88, 46.14], [-10.12, 0.18, 45.92], [-8.22, -1.08, 44.67], [-6.27, -3.69, 44.71], [-8.33, 1.59, 44.7], [-10.11, 0.29, 43.3], [-2.88, 2.92, 43.37], [-8.11, -3.7, 42.0], [-10.06, -1.06, 42.0], [-8.22, -1.06, 42.0], [-2.88, 2.89, 40.65], [-10.11, 0.26, 40.65], [-8.22, -1.06, 39.29], [-2.82, 1.57, 39.29], [-8.11, -3.7, 39.29], [-10.11, 0.26, 37.94], [-2.88, 2.89, 37.94], [-8.11, -3.7, 36.59], [-10.06, -1.06, 36.59], [-8.22, -1.06, 36.59], [-2.88, 2.93, 35.22], [-10.12, 0.29, 35.29], [-8.21, -1.03, 33.92], [-2.81, 1.57, 33.93], [-8.13, -3.68, 33.95], [-10.25, 0.17, 32.65], [-2.84, 2.86, 32.4], [-8.14, -3.65, 31.09], [-10.02, -0.88, 31.26], [-8.2, -1.15, 31.0], [-10.17, 0.48, 30.02]], "relaxed_positions_A": [[-8.14, -1.94, 7.72], [-9.51, -0.5, 7.55], [-7.16, -3.67, 7.55], [-2.64, 2.13, 8.01], [-6.58, -0.79, 8.37], [-5.23, 0.2, 8.29], [-2.56, 2.19, 9.59], [-8.35, -2.1, 9.73], [-5.11, 0.3, 9.97], [-3.82, 2.77, 10.4], [-2.38, 0.81, 10.4], [-6.82, -0.97, 10.69], [-4.12, 1.03, 11.76], [-7.16, -2.73, 12.11], [-8.61, -0.78, 12.11], [-5.86, -0.26, 12.37], [-2.65, 2.11, 12.86], [-8.47, -2.19, 12.88], [-5.72, -0.15, 13.98], [-4.41, 0.81, 14.0], [-8.34, -2.09, 14.49], [-1.51, 0.39, 14.78], [-3.97, 3.71, 14.78], [-2.96, 1.89, 15.09], [-7.33, -1.35, 16.19], [-3.27, 0.15, 16.5], [-4.71, 2.1, 16.5], [-1.96, 2.63, 16.78], [-5.88, -0.27, 17.27], [-4.58, 0.69, 17.29], [-8.94, -2.54, 18.4], [-7.64, -1.57, 18.42], [-4.44, 0.8, 18.91], [-3.12, 3.28, 19.19], [-1.68, 1.33, 19.19], [-6.19, -0.5, 19.5], [-3.43, 1.54, 20.6], [-6.5, -2.24, 20.91], [-7.94, -0.29, 20.91], [-5.18, 0.24, 21.19], [-1.98, 2.61, 21.68], [-7.8, -1.69, 21.7], [-5.04, 0.35, 22.81], [-3.74, 1.31, 22.83], [-7.67, -1.6, 23.33], [-0.84, 0.89, 23.59], [-3.29, 4.21, 23.6], [-2.28, 2.39, 23.94], [-6.68, -0.88, 25.01], [-2.6, 0.66, 25.29], [-4.04, 2.63, 25.32], [-8.38, -2.21, 25.72], [-5.2, 0.23, 25.95], [-3.89, 1.22, 26.1], [-8.26, -2.08, 27.38], [-6.95, -1.05, 27.31], [-3.79, 1.24, 27.69], [-9.56, -1.43, 28.05], [-7.9, -3.4, 28.25], [-5.36, 0.02, 28.09], [-6.52, 3.33, 7.72], [-3.99, -0.5, 7.55], [-5.54, 1.6, 7.55], [-8.15, 2.13, 8.01], [-1.06, -0.79, 8.37], [-10.75, 0.2, 8.29], [-4.17, -3.08, 9.59], [-2.84, -2.1, 9.73], [-6.72, -4.97, 9.97], [-5.44, -2.5, 10.4], [-7.89, 0.81, 10.4], [-1.31, -0.97, 10.69], [-5.74, -4.24, 11.76], [-5.55, 2.54, 12.11], [-3.1, -0.78, 12.11], [-0.35, -0.26, 12.37], [-8.17, 2.11, 12.86], [-2.96, -2.19, 12.88], [-4.11, 5.12, 13.98], [-6.03, -4.46, 14.0], [-2.82, -2.09, 14.49], [-7.02, 0.39, 14.78], [-5.58, -1.56, 14.78], [-4.58, -3.38, 15.09], [-1.82, -1.35, 16.19], [-8.78, 0.15, 16.5], [-6.33, -3.17, 16.5], [-3.57, -2.64, 16.78], [-4.27, 5.0, 17.27], [-6.19, -4.58, 17.29], [-3.43, -2.54, 18.4], [-2.13, -1.57, 18.42], [-6.05, -4.47, 18.91], [-4.74, -1.99, 19.19], [-7.19, 1.33, 19.19], [-0.68, -0.5, 19.5], [-5.04, -3.73, 20.6], [-4.88, 3.03, 20.91], [-2.43, -0.29, 20.91], [-6.8, -5.03, 21.19], [-7.49, 2.61, 21.68], [-2.29, -1.69, 21.7], [-6.66, -4.92, 22.81], [-5.35, -3.96, 22.83], [-2.15, -1.59, 23.32], [-6.36, 0.89, 23.58], [-4.92, -1.08, 23.57], [-7.79, 2.39, 23.91], [-1.17, -0.84, 25.0], [-8.11, 0.63, 25.29], [-5.62, -2.67, 25.32], [-2.9, -2.12, 25.66], [-6.82, -5.01, 26.03], [-9.38, 1.19, 26.09], [-2.76, -2.04, 27.28], [-1.48, -1.03, 27.33], [-9.22, 1.24, 27.69], [-4.07, -1.55, 28.12], [-6.4, 1.84, 28.04], [-10.94, 0.0, 28.15], [-2.76, 0.59, 48.49], [-8.07, -3.73, 47.49], [-2.72, -0.9, 47.41], [-4.77, 4.04, 47.64], [-6.54, 2.88, 46.18], [-2.78, 0.18, 45.96], [-4.78, 4.2, 44.71], [-2.83, 1.58, 44.74], [-8.11, -3.68, 44.74], [-2.77, 0.3, 43.34], [-6.56, 2.92, 43.41], [-4.67, 1.58, 42.03], [-2.72, -1.06, 42.03], [-4.78, 4.21, 42.03], [-6.56, 2.89, 40.68], [-2.77, 0.26, 40.68], [-4.78, 4.21, 39.33], [-6.5, 1.58, 39.33], [-4.67, 1.58, 39.33], [-2.77, 0.26, 37.98], [-6.56, 2.89, 37.98], [-4.67, 1.58, 36.63], [-2.72, -1.06, 36.63], [-4.78, 4.21, 36.63], [-6.56, 2.91, 35.25], [-2.78, 0.29, 35.33], [-4.79, 4.22, 34.01], [-6.51, 1.58, 33.86], [-4.64, 1.62, 33.93], [-2.79, 0.17, 32.72], [-6.44, 2.9, 32.49], [-4.62, 1.6, 31.31], [-2.74, -0.96, 31.28], [-4.76, 4.0, 30.82], [-2.83, 0.53, 30.25], [-6.43, 0.59, 48.49], [-4.62, 1.54, 47.49], [-6.39, -0.9, 47.41], [-4.55, -1.23, 47.64], [-6.32, -2.39, 46.18], [-6.45, 0.18, 45.96], [-4.56, -1.08, 44.71], [-6.5, 1.58, 44.74], [-4.66, 1.59, 44.74], [-6.45, 0.3, 43.34], [-6.34, -2.35, 43.41], [-8.34, 1.58, 42.03], [-6.39, -1.06, 42.03], [-4.55, -1.06, 42.03], [-6.33, -2.38, 40.68], [-6.45, 0.26, 40.68], [-4.55, -1.06, 39.33], [-6.28, -3.69, 39.33], [-8.34, 1.58, 39.33], [-6.45, 0.26, 37.98], [-6.33, -2.38, 37.98], [-8.34, 1.58, 36.63], [-6.39, -1.06, 36.63], [-4.55, -1.06, 36.63], [-6.34, -2.36, 35.25], [-6.44, 0.28, 35.28], [-4.55, -1.14, 33.94], [-6.28, -3.69, 33.87], [-8.34, 1.57, 33.95], [-6.31, 0.21, 32.62], [-6.45, -2.36, 32.53], [-8.16, 1.65, 29.74], [-6.36, -1.0, 31.32], [-4.52, -1.48, 31.02], [-6.18, 0.2, 29.95], [-10.11, 0.59, 48.49], [-8.3, 1.54, 47.49], [-10.07, -0.9, 47.41], [-8.22, -1.23, 47.64], [-2.87, 2.88, 46.18], [-10.13, 0.18, 45.96], [-8.23, -1.08, 44.71], [-6.28, -3.69, 44.74], [-8.34, 1.59, 44.74], [-10.12, 0.3, 43.34], [-2.89, 2.92, 43.41], [-8.12, -3.69, 42.03], [-10.07, -1.06, 42.03], [-8.23, -1.06, 42.03], [-2.88, 2.89, 40.68], [-10.12, 0.26, 40.68], [-8.23, -1.06, 39.33], [-2.83, 1.58, 39.33], [-8.12, -3.69, 39.33], [-10.12, 0.26, 37.98], [-2.88, 2.89, 37.98], [-8.12, -3.69, 36.63], [-10.07, -1.06, 36.63], [-8.23, -1.06, 36.63], [-2.88, 2.94, 35.24], [-10.13, 0.29, 35.31], [-8.22, -1.02, 33.94], [-2.82, 1.57, 33.96], [-8.14, -3.67, 33.95], [-10.25, 0.19, 32.66], [-2.86, 2.88, 32.4], [-8.15, -3.65, 31.15], [-10.03, -0.87, 31.26], [-8.21, -1.14, 30.99], [-10.18, 0.49, 30.03]], "largest_force_eV_per_A": 0.057}, "notes_on_the_results": {"warnings": ["LaAlO₃'s bare levels, and so the dipole, are those of its partly filled plane, and may be far from a real surface's. So may the line-up, where the crystals hardly bond.", "The joined cell has rearranged, moving an atom of La in LaAlO₃ by 1.5 Å, and another search could end elsewhere.", "The crystals have begun to react or mix, and the values include that. These atoms have lost at least half of their shortest bonds to their own crystal, and are bonded to the other: 1 La of LaAlO₃ (from O to O)."]}, "run_times": ["structure search with the learned potential PET-MAD and D3 (225 atoms): 612 s on 16 vCPUs (AMD EPYC).", "r²SCAN+rVV10 potentials and edges of a bulk crystal in our DFT code, 2 runs (5 to 12 atoms): 4 to 7 s each on 16 vCPUs (AMD EPYC).", "HSE06 band edges of a bulk crystal in our DFT code, 2 runs (5 to 12 atoms): 5 to 29 s each on 16 vCPUs (AMD EPYC, Intel Xeon).", "r²SCAN+rVV10 relaxation of a slab in our DFT code, 3 runs (105 to 225 atoms): 94 to 1,641 s each on 16 vCPUs (AMD EPYC, Intel Xeon).", "r²SCAN+rVV10 single point of a slab in our DFT code, 3 runs (105 to 225 atoms): 99 to 385 s each on 16 vCPUs (AMD EPYC, Intel Xeon)."]}